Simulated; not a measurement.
{"formula": "La5CO4", "space_group": "I4/m", "property": "relaxed structure and formation energy", "method": {"name": "r²SCAN", "program": "dft", "known_error": "On oxides and halides in our tests, it missed measured formation enthalpies by 0.07 eV per atom and volumes by 1% on average. Its competing phases and elements may have used any of our builds. Put on one zero, their energies agreed within 0.13 meV per atom in nine of ten, but about one magnetic run in fifty ended in another state."}, "notes": ["A learned potential took the relaxation's first steps, and DFT finished it. No distortion of lower symmetry was looked for, except any that an order of spins or orbitals brings, so the crystal may be unstable against one.", "The hull is built from a list of measured and predicted phases of these elements, in the same method. Most of those were relaxed by a learned potential and then loosely by DFT, which in a few left the potential's cell as it was.", "The states at the Fermi level are averaged over about 0.1 eV.", "A label such as La1 counts that element's sites, in the structure's order.", "The formation energy is relative to double hcp La, graphite and O₂ molecules."], "caution": "Some of these results are doubtful; see the notes after them.", "structure": {"cell": {"a": 8.257, "c": 5.234}, "sites": [["La", "2a", 0, 0, 0], ["La", "8h", 0.2004, 0.4007, 0], ["C", "2b", 0, 0, 0.5], ["O", "8h", 0.1068, 0.7015, 0]], "relaxed_in": "r²SCAN", "before_relaxation": {"source": "a guess, made by putting other elements into another crystal's structure, and relaxing or resizing it with learned potentials", "space_group": "I4/m", "cell": {"a": 8.251, "c": 5.215}, "sites": [["La", "2a", 0, 0, 0], ["La", "8h", 0.2038, 0.4015, 0], ["C", "2b", 0, 0, 0.5], ["O", "8h", 0.1062, 0.7009, 0]]}}, "values": {"formation_energy_eV_per_atom": -2.539, "energy_above_hull_meV_per_atom": 3, "cohesive_energy_eV_per_atom": 6.4, "band_gap_eV": 0.0, "states_at_fermi_level_per_eV_per_atom": 0.36, "unenhanced_sommerfeld_coefficient_mJ_per_K2_per_mol_of_atoms": 0.84, "density_g_per_cm3": 7.17, "volume_Å3_per_atom": 17.84, "magnetic_order": "none", "dimensions_of_bonding": 3, "is_polar": false, "nearest_neighbours_Å": {"La–O": 2.56, "La–C": 2.61}, "neighbours": {"La1": "2 C at 2.62 Å and 4 O at 2.62 Å [LaC₂O₄ octahedron]", "La2": "5 O at 2.56 to 2.67 Å and 1 C at 2.61 Å [LaO₅C octahedron]", "C": "6 La (4 at 2.61 and 2 at 2.62 Å)", "O": "6 La at 2.56 to 2.67 Å"}, "shortest_distances_of_other_pairs_Å": {"La–La": 3.69}, "lowest_mixture_of_other_formulas": [{"formula": "La6CO5", "space_group": "C2/m", "share_of_atoms": 0.8, "formation_energy_eV_per_atom": -2.635, "structure_is_by_analogy": true}, {"formula": "La3CO2", "space_group": "Fddd", "share_of_atoms": 0.2, "formation_energy_eV_per_atom": -2.17, "structure_is_by_analogy": true}], "energy_above_that_mixture_meV_per_atom": 3}, "notes_on_the_results": {"notes": ["Through its 2 C and 4 O, La1 shares edges with 12 La, and corners with 6 La (La–O/C–La 178 to 180°). Through its 1 C and 5 O, La2 shares edges with 12 La, and corners with 6 La (La–C/O–La 177 to 180°).", "Learned potentials relaxed some other structures of this formula and put them higher, and DFT didn't calculate them, so one may still be lower. The nearest is in space group Immm, and is estimated to lie about 25 meV per atom higher.", "The relaxed crystal is itself among the listed phases, one built by analogy with a form of Ce₅CO₄.", "No lower state came from starting with parallel spins."]}, "run_times": {"relaxation_and_ground_state": ["The learned potential PET-MAD, first guess at the structure, which DFT may not use (10 atoms): 12 s on 4 vCPUs (AMD EPYC).", "r²SCAN single point, 5 runs (10 atoms): from 9 s (180 k-points, light settings) to 20 s (500 k-points) on 4 vCPUs (AMD EPYC), summing to 70 s.", "r²SCAN relaxation (10 atoms, 256 k-points, 6 steps): 12 s on 16 vCPUs (AMD EPYC).", "r²SCAN single point with band energies (10 atoms, 256 k-points, bands at 191 k-points): 12 s on 16 vCPUs (AMD EPYC).", "Together these used 12 vCPU-minutes."]}}